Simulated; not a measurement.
{"material": "P-42₁m AgYTe₂(001) on Pa-3 MgTe₂(100)", "family": "junctions of semiconductors and insulators", "design": {"substrate": "MgTe2", "film": "AgYTe2", "fit": 1}, "method": "One abrupt interface between two stoichiometric slabs in vacuum, at 0 K, with the film strained to the substrate. Indices are on the axes of each space group's standard setting. Each crystal was relaxed beforehand in r²SCAN+rVV10 in VASP. The learned potential PET-MAD ranked its faces and endings, and with D3 chose the arrangement, and but for magnetic metals and some other magnets set the film's thinning and inner displacements and each slab's far face, which DFT holds as they are. r²SCAN+rVV10 in our DFT code (PAW, 480 eV, dipole correction) relaxed up to 6 Å on each side of the interface, and the same atoms of each slab alone, for up to three pairs of endings. The values are those of the pair with the highest work of separation less the cost of its two cuts, which is the potential's less what the bare slabs gain in DFT. Band edges are those of the unstrained bulk crystals in HSE06, plus any spin–orbit shift from r²SCAN in VASP, lined up by the atoms' potentials in each slab's middle, and followed to the interface along any field there.", "check_against_measurements": {"summary": "The valence offsets were compared with published measurements on 103 pairs, whatever face was measured, and the conduction offsets on 40, many of them derived from measured gaps. They were 0.91 and 0.93 eV off (root mean square). Half of the valence offsets were within 0.38 eV, but 19 missed by over 1 eV, and the worst by 3.9 eV. Sorted afterwards, those with a face that is said to be made neutral by a partly filled plane, or with a warning of a field, did no better than predicting no change, and those with a gap of over 6 eV were about 1.2 eV off. The work and the dipole are unchecked. About a fifth of the library was added after this comparison: most of its magnets, ordered alloys and semimetals, every crystal of over 24 atoms, and those with Pr, Nd or a noble gas.", "properties": {"valence offset": {"bar": "missed, with a mean error in a change of 0.92 eV, against a bar of 0.35 and 1.76 for predicting no change", "least_change_taken_as_resolved": "0.95 eV"}, "conduction offset": {"bar": "missed, with a mean error in a change of 0.70 eV, against a bar of 0.35 and 1.42 for predicting no change", "least_change_taken_as_resolved": "0.95 eV"}}}, "warnings": ["Nothing tests how far the two crystals would react in time, or whether this interface could be grown. Other faces, endings or oxygen contents can give very different values."], "substrate": {"formula": "MgTe2", "space_group": "Pa-3", "lattice_lengths_A": [7.043, 7.043, 7.043], "face": "(100)", "cells_in_the_ending": 1, "outer_planes_before_relaxing": "Te₂, Mg₂ at 0.8 Å, Te₂ at 1.6 Å", "on_the_relaxed_bare_face": "each element's outermost atom lies at a depth of 0.0 Å for Te and 1.1 Å for Mg", "hse06_gap_eV": 1.74, "r2scan_rvv10_gap_without_spin_orbit_coupling_eV": 1.33, "spin_orbit_coupling_included": true, "bare_ionisation_energy_eV": 5.51, "bare_electron_affinity_eV": 3.77}, "film": {"formula": "AgYTe2", "space_group": "P-42_1m", "lattice_lengths_A": [7.124, 7.124, 4.634], "face": "(001)", "cells_in_the_ending": 1, "outer_planes_before_relaxing": "Te₂, Y at 0.4 Å, Ag₂ at 1.3 Å, Y at 2.3 Å", "on_the_relaxed_bare_face": "each element's outermost atom lies at a depth of 0.0 Å for Te, 0.9 Å for Y and 1.4 Å for Ag", "note": "The lattice lengths are the unstrained crystal's, and the bare levels the strained film's.", "hse06_gap_eV": 1.44, "r2scan_rvv10_gap_without_spin_orbit_coupling_eV": 1.08, "spin_orbit_coupling_included": true, "bare_ionisation_energy_eV": 5.11, "bare_electron_affinity_eV": 3.67}, "fit": "1 cell of AgYTe₂(001) on 1 of MgTe₂(100), with [100] along [010], in 49.6 Å² and 82 atoms; the film is strained by −1.1% and −1.1% in the plane and +1.4% along its normal", "values": {"valence_offset_eV": 0.26, "conduction_offset_eV": -0.04, "work_of_separation_J_per_m2": 0.71, "shortest_distance_across_A": 2.93, "interface_dipole_eV": -0.15, "alignment": "between types I and II, as the two conduction edges are nearly level"}, "standard_errors": {}, "definitions": {"valence_offset_eV": "The film's valence edge less the substrate's.", "conduction_offset_eV": "The film's conduction edge less the substrate's.", "work_of_separation_J_per_m2": "The energy to part the interface into two relaxed slabs, with the film still strained.", "shortest_distance_across_A": "The shortest distance between an atom of the substrate and one of the film.", "interface_dipole_eV": "How far joining raises the film's levels against the substrate's, from where a common vacuum level puts them."}, "search": ["the learned potential PET-MAD, with D3's dispersion, relaxed 32 placings, and has a work of separation of 0.70 J/m² for this one", "MgTe₂ ends, before relaxing and in one cell of its face, in Te₂, Mg₂ at 0.8 Å, Te₂ at 1.6 Å", "AgYTe₂ ends, before relaxing and in one cell of its face, in Te₂, Y at 0.4 Å, Ag₂ at 1.3 Å, Y at 2.3 Å"], "other_endings": [], "bonding": "shortest distance across 2.93 Å (Te–Mg, the film's atom first); contacts within 1.17 times their covalent radii and 0.7 Å of both atoms' shortest: Te–Mg 4.0 per nm² at 2.93–3.02 Å, Y–Te 4.0 per nm² at 3.20–3.27 Å", "structure": {"cell_A": [[7.043, 0.0, 0.0], [0.0, 7.043, 0.0], [0.0, 0.0, 60.48]], "symbols": "Te Te Mg Mg Te Te Te Te Mg Mg Te Te Te Te Mg Mg Te Te Te Te Mg Mg Te Te Te Te Mg Mg Te Te Te Te Mg Mg Te Te Te Te Mg Mg Te Te Te Te Y Ag Ag Y Te Te Te Te Y Ag Ag Y Te Te Te Te Y Ag Ag Y Te Te Te Te Y Ag Ag Y Te Te Te Te Y Ag Ag Y Te Te", "substrate_atoms": 42, "positions_from_the_learned_potential_A": [[4.35, 6.11, 7.08], [6.22, 2.59, 7.08], [6.91, 7.02, 8.16], [3.66, 3.49, 8.16], [2.73, 0.72, 8.61], [0.8, 4.24, 8.61], [4.34, 4.35, 10.74], [6.22, 0.83, 10.75], [0.04, 3.55, 11.43], [3.48, 0.03, 11.43], [2.72, 2.72, 12.27], [0.8, 6.25, 12.27], [4.32, 6.25, 14.2], [6.25, 2.72, 14.2], [0.0, 0.0, 14.99], [3.52, 3.52, 14.99], [2.72, 0.8, 15.79], [0.8, 4.32, 15.79], [4.32, 4.32, 17.72], [6.25, 0.8, 17.72], [0.0, 3.52, 18.51], [3.52, 0.0, 18.51], [2.72, 2.72, 19.31], [0.8, 6.25, 19.31], [4.32, 6.25, 21.24], [6.25, 2.72, 21.24], [0.0, 0.0, 22.04], [3.52, 3.52, 22.04], [2.72, 0.8, 22.83], [0.8, 4.32, 22.83], [4.32, 4.32, 24.76], [6.25, 0.8, 24.76], [7.04, 3.52, 25.54], [3.53, 7.03, 25.56], [2.73, 2.7, 26.34], [0.8, 6.24, 26.34], [4.39, 6.22, 28.28], [6.23, 2.74, 28.28], [0.02, 0.07, 29.0], [3.54, 3.5, 29.04], [2.76, 0.67, 29.94], [0.88, 4.44, 29.68], [3.32, 0.35, 53.4], [0.28, 4.36, 53.4], [5.32, 2.36, 52.52], [1.81, 2.36, 52.01], [5.33, 5.88, 52.01], [1.8, 5.88, 51.21], [6.81, 0.87, 50.51], [3.84, 3.85, 50.51], [3.22, 0.26, 48.65], [0.38, 4.46, 48.65], [5.32, 2.36, 48.23], [1.81, 2.36, 47.29], [5.33, 5.88, 47.3], [1.8, 5.88, 46.36], [6.74, 0.94, 45.94], [3.91, 3.78, 45.94], [3.22, 0.26, 43.95], [0.38, 4.46, 43.95], [5.32, 2.36, 43.53], [1.81, 2.36, 42.6], [5.33, 5.88, 42.6], [1.8, 5.88, 41.66], [6.74, 0.94, 41.24], [3.91, 3.78, 41.24], [3.22, 0.26, 39.25], [0.38, 4.46, 39.26], [5.32, 2.36, 38.84], [1.81, 2.36, 37.9], [5.33, 5.88, 37.9], [1.8, 5.88, 36.96], [6.74, 0.95, 36.56], [3.91, 3.78, 36.56], [3.22, 0.3, 34.61], [0.38, 4.43, 34.62], [5.32, 2.36, 34.13], [1.82, 2.39, 33.17], [5.35, 5.93, 33.26], [1.78, 5.9, 32.39], [6.7, 0.93, 31.86], [3.97, 3.88, 31.89]], "relaxed_positions_A": [[4.35, 6.11, 7.08], [6.22, 2.59, 7.08], [6.91, 7.02, 8.16], [3.66, 3.49, 8.16], [2.73, 0.72, 8.61], [0.8, 4.24, 8.61], [4.34, 4.35, 10.74], [6.22, 0.83, 10.75], [0.04, 3.55, 11.43], [3.48, 0.03, 11.43], [2.72, 2.72, 12.27], [0.8, 6.25, 12.27], [4.32, 6.25, 14.2], [6.25, 2.72, 14.2], [0.0, 0.0, 14.99], [3.52, 3.52, 14.99], [2.72, 0.8, 15.79], [0.8, 4.32, 15.79], [4.32, 4.32, 17.72], [6.25, 0.8, 17.72], [0.0, 3.52, 18.51], [3.52, 0.0, 18.51], [2.72, 2.72, 19.31], [0.8, 6.25, 19.31], [4.32, 6.25, 21.24], [6.25, 2.72, 21.24], [0.0, 0.0, 22.04], [3.52, 3.52, 22.04], [2.72, 0.8, 22.83], [0.8, 4.32, 22.83], [4.32, 4.32, 24.76], [6.25, 0.8, 24.76], [7.04, 3.52, 25.56], [3.54, 7.03, 25.57], [2.73, 2.7, 26.34], [0.81, 6.25, 26.34], [4.38, 6.22, 28.29], [6.22, 2.72, 28.27], [0.04, 0.05, 29.01], [3.52, 3.51, 29.04], [2.76, 0.67, 29.97], [0.84, 4.39, 29.72], [3.32, 0.37, 53.44], [0.28, 4.38, 53.44], [5.32, 2.38, 52.55], [1.81, 2.38, 52.04], [5.33, 5.9, 52.04], [1.8, 5.9, 51.24], [6.81, 0.89, 50.55], [3.84, 3.87, 50.55], [3.22, 0.27, 48.68], [0.38, 4.48, 48.69], [5.32, 2.38, 48.27], [1.81, 2.38, 47.33], [5.33, 5.9, 47.33], [1.8, 5.9, 46.39], [6.74, 0.96, 45.98], [3.91, 3.8, 45.98], [3.22, 0.27, 43.99], [0.38, 4.48, 43.99], [5.32, 2.38, 43.57], [1.81, 2.38, 42.63], [5.33, 5.9, 42.63], [1.8, 5.9, 41.7], [6.74, 0.96, 41.28], [3.91, 3.8, 41.28], [3.22, 0.27, 39.29], [0.38, 4.48, 39.29], [5.32, 2.38, 38.87], [1.81, 2.38, 37.94], [5.33, 5.9, 37.94], [1.8, 5.9, 37.0], [6.74, 0.96, 36.58], [3.91, 3.8, 36.58], [3.22, 0.32, 34.64], [0.39, 4.43, 34.65], [5.33, 2.39, 34.14], [1.83, 2.4, 33.16], [5.36, 5.95, 33.3], [1.78, 5.93, 32.45], [6.69, 0.94, 31.87], [3.97, 3.92, 31.91]], "largest_force_eV_per_A": 0.03}, "run_times": ["structure search with the learned potential PET-MAD and D3 (82 atoms): 146 s on 16 vCPUs (AMD EPYC).", "r²SCAN+rVV10 potentials and edges of a bulk crystal in our DFT code, 2 runs (8 to 12 atoms): 6 s each on 16 vCPUs (AMD EPYC).", "HSE06 band edges of a bulk crystal in our DFT code, 2 runs (8 to 12 atoms): 18 to 19 s each on 16 vCPUs (AMD EPYC).", "r²SCAN+rVV10 relaxation of a slab in our DFT code, 3 runs (40 to 82 atoms): 38 to 146 s each on 16 vCPUs (Intel Xeon).", "r²SCAN+rVV10 single point of a slab in our DFT code, 3 runs (40 to 82 atoms): 41 to 253 s each on 16 vCPUs (Intel Xeon)."]}